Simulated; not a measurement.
{"series": "The cleavage of diamond-cubic crystals on (1 1 1)", "what_changes": "the crystal", "about": "These values are gathered from the members' own records, and the series may have further members that aren't given here. A pair of members is compared in the methods that have both. The methods disagree on it if two put it in opposite orders, each by more than any stated margin, and it's otherwise too close to tell if one is within that margin. Signs are counted likewise. A percentage is null where the mean size is within the margin. Agreement between methods doesn't show that they're right.", "quantities": [{"quantity": "the lowest relaxed work of separation, in J/m²", "methods_and_checks": ["The work of separation is the energy to part the crystal at a cut, per unit area, and so is the sum of the two new faces' energies. The rigid one moves the two sides apart with no atom relaxed, and the traction is its slope with the opening. r²SCAN relaxed a member in VASP 6.6.1 (a patched build), and any other functional is a single point on its structures, strained to its own lattice but for HSE06 and r²SCAN+rVV10. On the cases calculated so far, the main method missed its check against published measurements, most of them taken from abstracts or at second hand: Griffith's toughness was off by 31% (0.18 MPa√m) at the median of 37 measured planes of brittle crystals, and too low in 25, and the order was right in 92% of the pairs whose measurements differ by over 30%. The plane of lowest toughness was one that is seen to cleave most readily in 36 of 47 crystals."], "members": [{"member": "C", "note": "From either of two starts, a single point for PBEsol's value kept under half the moments of the state that it repeats, so it may be another magnetic state's. HSE06 ended with another total moment than r²SCAN's, so its value may be another state's.", "r2SCAN": 7.59, "PBEsol": 7.57, "r2SCAN+rVV10": 8.34, "HSE06": 8.26}, {"member": "Si", "note": "The grid moves Bader's charges by up to 0.07 e among a slab's like atoms, so their mean is given, and a smaller charge means nothing.", "r2SCAN": 2.95, "PBEsol": 2.76, "r2SCAN+rVV10": 3.22, "HSE06": 2.98}, {"member": "Ge", "r2SCAN": 2.26, "PBEsol": 2.06, "r2SCAN+rVV10": 2.53, "HSE06": 2.25}], "agreement": {"margin": 0.03, "all methods": {"on_each_member's_sign": {"agree": 3, "disagree": 0}, "on_each_pair's_order": {"agree": 3, "disagree": 0}}, "PBEsol against r2SCAN": {"on_each_member's_sign": {"agree": 3, "disagree": 0}, "on_each_pair's_order": {"agree": 3, "disagree": 0}, "mean_difference": -0.137, "mean_absolute_difference_as_percent_of_the_mean_size": 3.2, "mean_absolute_difference_in_changes_between_members_as_percent_of_their_mean_size": 3.4}, "r2SCAN+rVV10 against r2SCAN": {"on_each_member's_sign": {"agree": 3, "disagree": 0}, "on_each_pair's_order": {"agree": 3, "disagree": 0}, "mean_difference": 0.43, "mean_absolute_difference_as_percent_of_the_mean_size": 10.1, "mean_absolute_difference_in_changes_between_members_as_percent_of_their_mean_size": 9.0}, "HSE06 against r2SCAN": {"on_each_member's_sign": {"agree": 3, "disagree": 0}, "on_each_pair's_order": {"agree": 3, "disagree": 0}, "mean_difference": 0.23, "mean_absolute_difference_as_percent_of_the_mean_size": 5.5, "mean_absolute_difference_in_changes_between_members_as_percent_of_their_mean_size": 12.8}}}, {"quantity": "the rigid work of separation, in J/m²", "methods_and_checks": ["The work of separation is the energy to part the crystal at a cut, per unit area, and so is the sum of the two new faces' energies. The rigid one moves the two sides apart with no atom relaxed, and the traction is its slope with the opening. r²SCAN relaxed a member in VASP 6.6.1 (a patched build), and any other functional is a single point on its structures, strained to its own lattice but for HSE06 and r²SCAN+rVV10. On the cases calculated so far, the main method missed its check against published measurements, most of them taken from abstracts or at second hand: Griffith's toughness was off by 31% (0.18 MPa√m) at the median of 37 measured planes of brittle crystals, and too low in 25, and the order was right in 92% of the pairs whose measurements differ by over 30%. The plane of lowest toughness was one that is seen to cleave most readily in 36 of 47 crystals."], "members": [{"member": "C", "note": "From either of two starts, a single point for PBEsol's value kept under half the moments of the state that it repeats, so it may be another magnetic state's. HSE06 ended with another total moment than r²SCAN's, so its value may be another state's.", "r2SCAN": 11.43, "PBEsol": 12.8, "r2SCAN+rVV10": 12.14}, {"member": "Si", "note": "The grid moves Bader's charges by up to 0.07 e among a slab's like atoms, so their mean is given, and a smaller charge means nothing.", "r2SCAN": 3.2, "PBEsol": 3.32, "r2SCAN+rVV10": 3.46}, {"member": "Ge", "r2SCAN": 2.47, "PBEsol": 2.46, "r2SCAN+rVV10": 2.74}], "agreement": {"margin": 0.03, "all methods": {"on_each_member's_sign": {"agree": 3, "disagree": 0}, "on_each_pair's_order": {"agree": 3, "disagree": 0}}, "PBEsol against r2SCAN": {"on_each_member's_sign": {"agree": 3, "disagree": 0}, "on_each_pair's_order": {"agree": 3, "disagree": 0}, "mean_difference": 0.493, "mean_absolute_difference_as_percent_of_the_mean_size": 8.8, "mean_absolute_difference_in_changes_between_members_as_percent_of_their_mean_size": 15.4}, "r2SCAN+rVV10 against r2SCAN": {"on_each_member's_sign": {"agree": 3, "disagree": 0}, "on_each_pair's_order": {"agree": 3, "disagree": 0}, "mean_difference": 0.413, "mean_absolute_difference_as_percent_of_the_mean_size": 7.3, "mean_absolute_difference_in_changes_between_members_as_percent_of_their_mean_size": 5.0}}}, {"quantity": "the peak of the rigid traction, in GPa", "methods_and_checks": ["The work of separation is the energy to part the crystal at a cut, per unit area, and so is the sum of the two new faces' energies. The rigid one moves the two sides apart with no atom relaxed, and the traction is its slope with the opening. r²SCAN relaxed a member in VASP 6.6.1 (a patched build), and any other functional is a single point on its structures, strained to its own lattice but for HSE06 and r²SCAN+rVV10. On the cases calculated so far, the main method missed its check against published measurements, most of them taken from abstracts or at second hand: Griffith's toughness was off by 31% (0.18 MPa√m) at the median of 37 measured planes of brittle crystals, and too low in 25, and the order was right in 92% of the pairs whose measurements differ by over 30%. The plane of lowest toughness was one that is seen to cleave most readily in 36 of 47 crystals."], "members": [{"member": "C", "note": "From either of two starts, a single point for PBEsol's value kept under half the moments of the state that it repeats, so it may be another magnetic state's. HSE06 ended with another total moment than r²SCAN's, so its value may be another state's.", "r2SCAN": 106.8, "PBEsol": 106.2, "r2SCAN+rVV10": 108.1}, {"member": "Si", "note": "The grid moves Bader's charges by up to 0.07 e among a slab's like atoms, so their mean is given, and a smaller charge means nothing.", "r2SCAN": 22.3, "PBEsol": 21.4, "r2SCAN+rVV10": 22.8}, {"member": "Ge", "r2SCAN": 16.9, "PBEsol": 16.4, "r2SCAN+rVV10": 17.8}], "agreement": {"margin": 0.3, "all methods": {"on_each_member's_sign": {"agree": 3, "disagree": 0}, "on_each_pair's_order": {"agree": 3, "disagree": 0}}, "PBEsol against r2SCAN": {"on_each_member's_sign": {"agree": 3, "disagree": 0}, "on_each_pair's_order": {"agree": 3, "disagree": 0}, "mean_difference": -0.667, "mean_absolute_difference_as_percent_of_the_mean_size": 1.4, "mean_absolute_difference_in_changes_between_members_as_percent_of_their_mean_size": 0.4}, "r2SCAN+rVV10 against r2SCAN": {"on_each_member's_sign": {"agree": 3, "disagree": 0}, "on_each_pair's_order": {"agree": 3, "disagree": 0}, "mean_difference": 0.9, "mean_absolute_difference_as_percent_of_the_mean_size": 1.8, "mean_absolute_difference_in_changes_between_members_as_percent_of_their_mean_size": 0.9}}}, {"quantity": "Griffith's toughness at its least, in MPa√m", "methods_and_checks": ["The work of separation is the energy to part the crystal at a cut, per unit area, and so is the sum of the two new faces' energies. The rigid one moves the two sides apart with no atom relaxed, and the traction is its slope with the opening. r²SCAN relaxed a member in VASP 6.6.1 (a patched build), and any other functional is a single point on its structures, strained to its own lattice but for HSE06 and r²SCAN+rVV10. On the cases calculated so far, the main method missed its check against published measurements, most of them taken from abstracts or at second hand: Griffith's toughness was off by 31% (0.18 MPa√m) at the median of 37 measured planes of brittle crystals, and too low in 25, and the order was right in 92% of the pairs whose measurements differ by over 30%. The plane of lowest toughness was one that is seen to cleave most readily in 36 of 47 crystals."], "members": [{"member": "C", "note": "From either of two starts, a single point for PBEsol's value kept under half the moments of the state that it repeats, so it may be another magnetic state's. HSE06 ended with another total moment than r²SCAN's, so its value may be another state's.", "r2SCAN": 3.01}, {"member": "Si", "note": "The grid moves Bader's charges by up to 0.07 e among a slab's like atoms, so their mean is given, and a smaller charge means nothing.", "r2SCAN": 0.73}, {"member": "Ge", "r2SCAN": 0.56}]}]}